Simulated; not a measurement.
{"series": "Ordered monolayers: R = ethyl; bare monoclinic ZrO₂(-111); 2.25 molecules per nm²", "what_changes": "the head", "about": "These values are gathered from the members' own records, and the series may have further members that aren't given here. A pair of members is compared in the methods that have both. The methods disagree on it if two put it in opposite orders, each by more than any stated margin, and it's otherwise too close to tell if one is within that margin. Signs are counted likewise. A percentage is null where the mean size is within the margin. Agreement between methods doesn't show that they're right.", "quantities": [{"quantity": "the energy of the equation, per molecule, in eV", "methods_and_checks": ["Plane-wave PAW DFT in VASP 6.6.1, at 0 K with no vibrations. rev-vdW-DF2 relaxed the structures, and r²SCAN+rVV10, optB88-vdW and BEEF-vdW are single points on those. These calculations missed our marks against measured monolayers, as their changes of work function are off by 69 to 87%, mostly too negative, and their energies are unchecked. A second, harder search of 55 random layers found a packing over 0.1 eV lower for 3 of them, by up to 0.3 eV (16%). It moved their changes of work function, which depend strongly on the packing, by about 0.14 eV (12%) on average, and by up to 1.6 eV."], "members": [{"member": "R–COOH → RCOO* + H*", "rev-vdW-DF2": -2.44, "r²SCAN+rVV10": -2.71, "optB88-vdW": -2.59, "BEEF-vdW": -2.05}, {"member": "R–PO(OH)₂ → RPO₃H* + H*", "note": "Protons moved as it relaxed. In each cell the molecules have given 2 to the face, where by the equation they give 1. The values are of the relaxed structure.", "rev-vdW-DF2": -3.52, "r²SCAN+rVV10": -3.94, "optB88-vdW": -3.69, "BEEF-vdW": -2.89}, {"member": "R–SH → RS* + H*", "rev-vdW-DF2": -1.53, "r²SCAN+rVV10": -1.76, "optB88-vdW": -1.61, "BEEF-vdW": -1.04}], "agreement": {"margin": 0.1, "all methods": {"on_each_member's_sign": {"agree": 3, "disagree": 0}, "on_each_pair's_order": {"agree": 3, "disagree": 0}}, "r²SCAN+rVV10 against rev-vdW-DF2": {"on_each_member's_sign": {"agree": 3, "disagree": 0}, "on_each_pair's_order": {"agree": 3, "disagree": 0}, "mean_difference": -0.307, "mean_absolute_difference_as_percent_of_the_mean_size": 12.3, "mean_absolute_difference_in_changes_between_members_as_percent_of_their_mean_size": 9.5}, "optB88-vdW against rev-vdW-DF2": {"on_each_member's_sign": {"agree": 3, "disagree": 0}, "on_each_pair's_order": {"agree": 3, "disagree": 0}, "mean_difference": -0.133, "mean_absolute_difference_as_percent_of_the_mean_size": 5.3, "mean_absolute_difference_in_changes_between_members_as_percent_of_their_mean_size": 4.5}, "BEEF-vdW against rev-vdW-DF2": {"on_each_member's_sign": {"agree": 3, "disagree": 0}, "on_each_pair's_order": {"agree": 3, "disagree": 0}, "mean_difference": 0.503, "mean_absolute_difference_as_percent_of_the_mean_size": 20.2, "mean_absolute_difference_in_changes_between_members_as_percent_of_their_mean_size": 12.1}}}, {"quantity": "the change of work function, in eV", "methods_and_checks": ["Plane-wave PAW DFT in VASP 6.6.1, at 0 K with no vibrations. rev-vdW-DF2 relaxed the structures, and r²SCAN+rVV10, optB88-vdW and BEEF-vdW are single points on those. These calculations missed our marks against measured monolayers, as their changes of work function are off by 69 to 87%, mostly too negative, and their energies are unchecked. A second, harder search of 55 random layers found a packing over 0.1 eV lower for 3 of them, by up to 0.3 eV (16%). It moved their changes of work function, which depend strongly on the packing, by about 0.14 eV (12%) on average, and by up to 1.6 eV."], "members": [{"member": "R–COOH → RCOO* + H*", "rev-vdW-DF2": -1.47, "r²SCAN+rVV10": -1.48, "optB88-vdW": -1.47, "BEEF-vdW": -1.38}, {"member": "R–PO(OH)₂ → RPO₃H* + H*", "note": "Protons moved as it relaxed. In each cell the molecules have given 2 to the face, where by the equation they give 1. The values are of the relaxed structure.", "rev-vdW-DF2": -1.21, "r²SCAN+rVV10": -1.15, "optB88-vdW": -1.2, "BEEF-vdW": -1.08}, {"member": "R–SH → RS* + H*", "rev-vdW-DF2": -0.77, "r²SCAN+rVV10": -0.73, "optB88-vdW": -0.75, "BEEF-vdW": -0.68}], "agreement": {"margin": 0.3, "all methods": {"on_each_member's_sign": {"agree": 3, "disagree": 0}, "on_each_pair's_order": {"agree": 2, "disagree": 0, "too_close_to_tell": 1}}, "r²SCAN+rVV10 against rev-vdW-DF2": {"on_each_member's_sign": {"agree": 3, "disagree": 0}, "on_each_pair's_order": {"agree": 2, "disagree": 0, "too_close_to_tell": 1}, "mean_difference": 0.03, "mean_absolute_difference_as_percent_of_the_mean_size": 3.2, "mean_absolute_difference_in_changes_between_members_as_percent_of_their_mean_size": 10.0}, "optB88-vdW against rev-vdW-DF2": {"on_each_member's_sign": {"agree": 3, "disagree": 0}, "on_each_pair's_order": {"agree": 2, "disagree": 0, "too_close_to_tell": 1}, "mean_difference": 0.01, "mean_absolute_difference_as_percent_of_the_mean_size": 0.9, "mean_absolute_difference_in_changes_between_members_as_percent_of_their_mean_size": 2.9}, "BEEF-vdW against rev-vdW-DF2": {"on_each_member's_sign": {"agree": 3, "disagree": 0}, "on_each_pair's_order": {"agree": 2, "disagree": 0, "too_close_to_tell": 1}, "mean_difference": 0.103, "mean_absolute_difference_as_percent_of_the_mean_size": 9.0, "mean_absolute_difference_in_changes_between_members_as_percent_of_their_mean_size": 5.7}}}]}